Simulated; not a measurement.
{"reaction": "NbBr5 + H2O2 → Nb(OOH)Br4 + HBr", "what": "Protolysis in the gas: the OOH of H2O2 takes the place of Br on Nb, and that leaves with its H.", "about": "One reaction of two uncharged molecules in the gas. The first is a precursor for atomic layer or chemical vapour deposition, a fragment of one or the product of its earlier exchanges, and the other a co-reactant, etchant, by-product or radical that it may meet. Such reactions run where doses overlap, and are only analogues of those on a surface. The reaction was listed by rule, so the same pair may react faster in another way, and its molecules may never have been made. Each is taken as a monomer, though some, such as BH3 and many of Al's, dimerise. Formulas show which atoms are joined, and no multiple bonds.", "method": {"program": "PySCF 2.15.1, in Gaussian basis sets with density fitting. Elements beyond Kr have scalar-relativistic core potentials, and lighter ones no relativity.", "search": "The learned potential OrbMol-v2 searched each molecule's shapes, conformers and spins. It sought the path from random guesses with the bonds half made, and by drawing the free molecules together, and followed each saddle down on both sides. Isomers of one complex are taken to interconvert freely.", "structures": "The lowest few forms of each molecule and the lowest path's saddles were relaxed in ωB97X-D3(BJ), in def2-TZVP with def2-SVP on C and H. So were that path's intermediates, and the reactants' complex and the deepest one where the potential binds them by over 34 kJ/mol, in one whole spin. That functional also gave the harmonic vibrations (by finite differences), the dipoles, the Mayer bond orders and the Hirshfeld charges, whose free atoms are spherical, spin-restricted Hartree–Fock ones.", "energies": "Single points on those structures in def2-TZVPD, with no counterpoise correction. ωB97M-V is the main method, and each molecule has the spin that is lowest in it. Open shells are unrestricted, and so is a singlet saddle, pair's complex or molecule with a partly filled d shell, where ωB97X-D3(BJ) finds that lower. Those states were tested for stability only in that functional, from which the others start. The d⁰ molecules of Cr, Ru and Os were tested too, unless a doubt says otherwise, but are taken as open shells only where all four functionals prefer that by 8 kJ/mol or more, since exact exchange favours it. Other singlet molecules are restricted and untested. r²SCAN has no exact exchange, and usually puts barriers too low. Spin–orbit coupling is left out, but for the levels of free O, OH and halogen atoms, which are from separate first-order PBE0 runs in our DFT code.", "CCSD(T)": "On restricted Hartree–Fock orbitals with a frozen core, in def2-TZVPP, plus MP2's change on going to def2-QZVPP. It isn't extrapolated to a complete basis. Transition metals' outer s and p shells, and the d shells of Ga to Br and In to I, are correlated in these valence bases with no counterpoise correction, which overbinds their saddles and complexes (by up to 26 kJ/mol, or 39%, in a few tests in MP2).", "thermal_terms": "Ideal gases at 1 bar, of rigid rotors with unscaled harmonic vibrations, each in one conformer. The entropy of modes under about 100 cm⁻¹ is damped by Grimme's formula. All the methods share these terms."}, "known_errors": ["Against measurements on small molecules, ωB97M-V missed three of our five marks. Its reaction enthalpies are off by 7 kJ/mol on average (8%) in 27 cases with no transition metal, which passed, and by 20 (24%) in 14 with one, which missed. Its 16 rates of abstraction are off threefold on average, which passed. Its 12 other rates are off twentyfold, and their changes between like cases by 106%, which missed. The worst are its only two of transition metals: Ti(NMe2)4 with NH3 is ten million times too slow, for no known reason, and Fe(CO)4 with H2, which changes spin, 20,000 times too fast. Its 20 activation energies are off by 7 kJ/mol (42%), which missed. In that order CCSD(T), which lacks that Ti case, is off by 6%, 16%, elevenfold, eightfold and 21%. Four more cases have no calculated rate. Nearly all the rates are of silanes and germanes, and none is of Mo, W, Ru, Rh or Ir, nor of an exchange between centres, a silylation, an addition to an oxo or a transfer of O.", "In 47 random cases with a rate, most of them small, a separate search from other random starts gave one over ten times higher in 1 (2%), by 300,000 times, and over ten times lower in 2.", "DFT refines only the potential's lowest saddle for a stage, unless that fails. "], "molecules": {"NbBr5": {"spin": "singlet", "reacting_bonds": ["Nb–Br 2.45 Å, order 1.16"], "charges_e": ["Nb +0.61"], "dipole_D": 0.01, "symmetry_number": 6}, "H2O2": {"spin": "singlet", "reacting_bonds": ["H–O 0.97 Å, order 0.98"], "dipole_D": 1.85, "symmetry_number": 2}, "Nb(OOH)Br4": {"spin": "singlet", "reacting_bonds": ["Nb–O 1.95 Å, order 0.93; summed over that group's 2 donor atoms, 1.34"], "charges_e": ["Nb +0.65"], "dipole_D": 2.48, "symmetry_number": 1}, "HBr": {"spin": "singlet", "reacting_bonds": ["H–Br 1.42 Å, order 0.99"], "dipole_D": 0.95, "symmetry_number": 1}}, "reaction_enthalpy_at_298_K_kJ_mol": {"ωB97M-V": -32.3, "PW6B95-D3(BJ)": -20.0, "PBE0-D3(BJ)": -17.4, "r²SCAN-D4": -35.0, "CCSD(T)": -29.5, "range": "17.6 kJ/mol, 66% of their mean size", "signs": "agree"}, "of_which_zero_point_kJ_mol": -7.4, "reaction_entropy_at_298_K_J_mol_K": -16.1, "ωB97M-V_reaction_free_energy_at_1_bar_kJ_mol": {"100 °C": -26.6, "200 °C": -25.5, "300 °C": -24.7, "400 °C": -24.0}, "paths": [{"whole_spin": "singlet", "tries": 80, "path": "The lowest found, which DFT didn't confirm whole, so it has no rate. A lower one may exist.", "stages": [{"no_way_in": "The potential has a fall into the products' complex, but in ωB97X-D3(BJ) that starts 168 kJ/mol above the free reactants in their lowest states, so it says nothing of their barrier."}], "lowest_complexes_found": [{"what": "the reactants' complex", "enthalpy_over_the_free_reactants_at_298_K_kJ_mol": {"ωB97M-V": -62.1, "PW6B95-D3(BJ)": -58.4, "PBE0-D3(BJ)": -56.3, "r²SCAN-D4": -60.5, "range": "5.8 kJ/mol, 10% of their mean size", "signs": "agree"}, "entropy_at_298_K_J_mol_K": -154.1, "parting": ["Nb–Br 2.51 Å, order 1.04", "H–O 0.98 Å, order 0.93"], "forming": ["Nb–O 2.38 Å, order 0.33; summed over that group's 2 donor atoms, 0.36", "H–Br 2.40 Å, order 0.07"], "charge_on_the_first_reactants_atoms_e": -0.1}]}], "run_times": ["search over shapes, conformers and spins, with the learned potential OrbMol-v2, 4 runs (2 to 8 atoms): 14 to 30 s each on 4 vCPUs (AMD EPYC, Intel Xeon).", "ωB97X-D3(BJ) relaxations and vibrations, and single points in four functionals, in PySCF (6 atoms): 955 s on 8 vCPUs (AMD EPYC).", "ωB97X-D3(BJ) relaxations and vibrations, and single points in four functionals, in PySCF, 2 runs (2 to 4 atoms): 10 to 23 s each on 4 vCPUs (AMD EPYC).", "ωB97X-D3(BJ) relaxations and vibrations, and single points in four functionals, in PySCF (8 atoms): 1,142 s on 16 vCPUs (AMD EPYC).", "search for a reaction's path, with the learned potential OrbMol-v2 (10 atoms): 156 s on 16 vCPUs (AMD EPYC).", "ωB97X-D3(BJ) single points along a path, in PySCF (10 atoms): 735 s on 16 vCPUs (AMD EPYC).", "ωB97X-D3(BJ) relaxation of a complex, its vibrations, and single points in four functionals, in PySCF (10 atoms): 1,934 s on 16 vCPUs (AMD EPYC).", "CCSD(T) in a triple-zeta basis, and MP2 in that and a quadruple-zeta one, in PySCF, 2 runs (6 to 8 atoms): 1,318 to 3,037 s each on 32 vCPUs (AMD EPYC).", "CCSD(T) in a triple-zeta basis, and MP2 in that and a quadruple-zeta one, in PySCF, 2 runs (2 to 4 atoms): 6 to 10 s each on 4 vCPUs (AMD EPYC)."]}